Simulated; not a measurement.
{"series": "Thermal ALD on ZrSi₂(021) with SiH2I2", "what_changes": "the metal's precursor", "about": "These values are gathered from the members' own records, and the series may have further members that aren't given here. A pair of members is compared in the methods that have both. The methods disagree on it if two put it in opposite orders, each by more than any stated margin, and it's otherwise too close to tell if one is within that margin. Signs are counted likewise. A percentage is null where the mean size is within the margin. Agreement between methods doesn't show that they're right.", "quantities": [{"quantity": "the lowest temperature at which the film grows, limited or not, in K", "methods_and_checks": ["Our own mean-field simulations of thermal ALD on one face of the film, every 25 °C from 50 to 650 °C, with rate constants from plane-wave DFT: rev-vdW-DF2's structures and vibrations, and each functional's single points. Doses are 10 Pa of the precursor for 2 s and 100 Pa of each co-reactant for 10 s. optB88-vdW is close kin to rev-vdW-DF2, and RPBE has no dispersion, which can give a molecule a false barrier to landing. The model has only the film's own surface and buries free carbon only where a quantity says so, so it can miss the decomposition that ends a real window. It assumes that by-products never return, so that an uphill cycle can run, that a dose of Si or B limits itself, and that just one layer of a compound film can react in a cycle, and mixes freely. It also assumes that H and a co-reactant's own species don't crowd the precursor's, though in DFT's layers they do. Many windows rest on that, so a note gives rev-vdW-DF2's value with shared crowding where it differs. Each cycle has its own list of steps, whose choice can change a carbon-bearing precursor's growth hundreds of times, and decide whether there is any. A full layer can jam, since a step's products need their whole size in it, which can give a false lack of growth. Growth can be very sensitive to those sizes: making one residue 7% smaller cut one cycle's a hundredfold, and giving fragments that differ only in H their own sizes, in place of one, moved some onsets by over 200 K, in several functionals alike. Growth counts as the film's where it's near its composition, the precursor doesn't go on depositing with its residues, and no one foreign solid stays favoured, with over one atom a nm² of its foreign elements on the face, through all the doses (in unlimited growth, the precursor's) of the last cycle, or of most of the last ones where they swing. One usually is after some dose, so a real film may be impure. Growth doesn't count as self-limited where a longer dose of the precursor, or of a co-reactant with Al or Zn, was found to raise the deposit steeply, to several layers. All four functionals put every checked deposition from a halide, a carbonyl or RuO4 too far uphill, by about half of its enthalpy's mean size, so a lack of growth, or etching, may be false even where they agree. This model missed our pass mark against published processes (70% of each outcome right, and temperatures within 50 K, better than guessing their median and 75% in order). So did an earlier version, whose cases guided its changes. It ran at its own doses, on flat faces, and is fitted to no case, but wasn't built blind to any. Growth counted, self-limited or not, at any temperature that the paper tried, unless one foreign solid stayed favoured. The figures are rev-vdW-DF2's. Its new cases are too few for a pass. Of 6 processes that grew the metal, it grew it in 3, but all of those are just old cases with one more dose. In 6 that grew an oxide or a nitride, it grew no metal, but nothing else either. For 7 precursors, its temperatures of decomposition were a mean 219 K from the published ones (42% of the absolute temperature; +162 K with its sign), or 120 K (23%; +40 K) if their carbon can become graphite, against 85 K for guessing their median. Many of the published ones are only upper bounds, and one is disputed. On the old cases, which are no test of the changes, it grew the metal in 19 of the 24 that did (RPBE in 4, and rev-vdW-DF2 in 2 if every adsorbate crowds every other), and wrongly in 3 of the 11 that didn't. It was off by 78 K (16%; +58 K) in 18 lowest reported temperatures of growth, against 47 K for guessing, and by 267 K (50%; +255 K) in 8 of decomposition, or 126 K (24%; +37 K) with graphite, against 86 K. Temperatures outside 50 to 650 °C count as those ends, and without graphite 9 of the 15 precursors didn't decompose below 650 °C. Most of the processes that grew the metal burn the ligands of Ru, Rh or Ir, and none confirms the model's growth from a chloride, or of a silicide or an aluminide. The model also missed our pass mark on published processes for Co, Cu, Ni, Pt, W and four nitrides, with no silicide or aluminide among them. They were listed beforehand, but the model was then changed after runs on closely related cycles, and a few weren't calculated. In rev-vdW-DF2 it grew the metal in 13 of 15 that did (7 if every adsorbate crowds every other, and 4 in RPBE), though two of those were only a Cu precursor's own decomposition. The count stayed at 13 until more of nitrogen's steps were added, which made it 14, but that came after these results had been seen, so the gain is no test. It grew the metal in just 2 of 12 more that had been set aside as poorer tests. It grew a conducting nitride in 2 of 10 that did, and only from 450 °C. Of 28 that gave an oxide, another nitride or nothing, it wrongly grew the conductor in 11 (4 with that crowding), and nothing in 14. With O₂ or O₃ as the only co-reactant, all 12 processes of Co, Cu, Ni and W really gave oxides, but it gave the metal in 7. It was off by a mean 122 K (23% of the absolute temperature; +89 K with its sign) in 11 lowest reported temperatures of growth, most of all on the nitrides, against 79 K for guessing their median. In 11 temperatures of decomposition, many only bounds and none on Cu or Ni, it was off by 264 K (51%; +264 K), or 135 K (26%; +84 K) with graphite, against 66 K. Those figures count as 650 °C the 2 that didn't grow below that, and the 7 that didn't decompose (1 with graphite)."], "members": [{"member": "Zr(CH3)2Cp2", "note": "None up to 923 K in rev-vdW-DF2, r²SCAN+rVV10, optB88-vdW and RPBE. The precursor's carbon has no sink in the model's main runs, so any that stays shuts the face, and limits the growth by assumption. A lack of deposition by the precursor alone, or a window's upper end, is therefore no sign that it's stable. In the other limit, if its carbon can also become graphite with no barrier, which may be too easy, the precursor alone first goes on depositing at 500 °C in rev-vdW-DF2. Only bare C atoms and chains become graphite, so any other fragments can jam the face, and delay that by over 100 K. "}, {"member": "Zr(CH3O)(MeCp)2(CH3)", "note": "None up to 923 K in rev-vdW-DF2, r²SCAN+rVV10, optB88-vdW and RPBE. The precursor's carbon has no sink in the model's main runs, so any that stays shuts the face, and limits the growth by assumption. A lack of deposition by the precursor alone, or a window's upper end, is therefore no sign that it's stable. In the other limit, if its carbon can also become graphite with no barrier, which may be too easy, the precursor alone first goes on depositing at 500 °C in rev-vdW-DF2. Only bare C atoms and chains become graphite, so any other fragments can jam the face, and delay that by over 100 K. "}, {"member": "Zr(N(CH3)2)3Cp", "note": "None up to 923 K in rev-vdW-DF2, r²SCAN+rVV10, optB88-vdW and RPBE. The precursor's carbon has no sink in the model's main runs, so any that stays shuts the face, and limits the growth by assumption. A lack of deposition by the precursor alone, or a window's upper end, is therefore no sign that it's stable. In the other limit, if its carbon can also become graphite with no barrier, which may be too easy, the precursor alone still stops up to 650 °C in rev-vdW-DF2. Other residues, or fragments that don't reach bare C, can still shut the face, so that is no sign of stability either. "}, {"member": "Zr(N(CH3)2)4", "note": "None up to 923 K in rev-vdW-DF2, r²SCAN+rVV10, optB88-vdW and RPBE. Any metal from the precursor by itself grows at this compound face's rates, though it would soon cover the face, so such growth may be false. The precursor's carbon has no sink in the model's main runs, so any that stays shuts the face, and limits the growth by assumption. A lack of deposition by the precursor alone, or a window's upper end, is therefore no sign that it's stable. In the other limit, if its carbon can also become graphite with no barrier, which may be too easy, the precursor alone first goes on depositing at 225 °C in rev-vdW-DF2. Only bare C atoms and chains become graphite, so any other fragments can jam the face, and delay that by over 100 K. Growth counts as self-limited at 300 to 375 °C in rev-vdW-DF2; 375 to 550 °C in r²SCAN+rVV10, though it's unlimited at a lower temperature. Only thresholds tell the two apart, so it may still rise in step with the dose. At 175 to 250 °C in rev-vdW-DF2; 200 to 300 °C in r²SCAN+rVV10; 200 to 250 °C in optB88-vdW the cycles don't settle, but swing, and their mean is given. Such swings need the model's uniform layer, and may not be real. Near or below the simulated amounts of N*, DFT's layers rebuild the face or react, so their saturation is unsure, and a real face may go on reacting."}, {"member": "ZrBr4", "note": "None up to 923 K in RPBE. With shared crowding, 898 K. ", "rev-vdW-DF2": 823.0, "r²SCAN+rVV10": 773.0, "optB88-vdW": 873.0}, {"member": "ZrCl4", "note": "None up to 923 K in RPBE. With shared crowding, 898 K. ", "rev-vdW-DF2": 823.0, "r²SCAN+rVV10": 798.0, "optB88-vdW": 873.0}, {"member": "ZrCp2Cl2", "note": "None up to 923 K in rev-vdW-DF2, r²SCAN+rVV10, optB88-vdW and RPBE. The precursor's carbon has no sink in the model's main runs, so any that stays shuts the face, and limits the growth by assumption. A lack of deposition by the precursor alone, or a window's upper end, is therefore no sign that it's stable. In the other limit, if its carbon can also become graphite with no barrier, which may be too easy, the precursor alone first goes on depositing at 400 °C in rev-vdW-DF2. Only bare C atoms and chains become graphite, so any other fragments can jam the face, and delay that by over 100 K. "}, {"member": "ZrCpCl3", "note": "None up to 923 K in rev-vdW-DF2, r²SCAN+rVV10, optB88-vdW and RPBE. The precursor's carbon has no sink in the model's main runs, so any that stays shuts the face, and limits the growth by assumption. A lack of deposition by the precursor alone, or a window's upper end, is therefore no sign that it's stable. In the other limit, if its carbon can also become graphite with no barrier, which may be too easy, the precursor alone first goes on depositing at 450 °C in rev-vdW-DF2. Only bare C atoms and chains become graphite, so any other fragments can jam the face, and delay that by over 100 K. "}, {"member": "ZrF4", "note": "None up to 923 K in RPBE. With shared crowding, 898 K. In rev-vdW-DF2 ZrF4's dose is over 10,000 times its vapour pressure at 50 to 225 °C, so it would probably just condense there. The model doesn't let it, so any growth there may be false.", "rev-vdW-DF2": 823.0, "r²SCAN+rVV10": 648.0, "optB88-vdW": 623.0}, {"member": "ZrI4", "note": "None up to 923 K in RPBE. With shared crowding, 823 K. Near or below the simulated amounts of I*, DFT's layers rebuild the face or react, so their saturation is unsure, and a real face may go on reacting.", "rev-vdW-DF2": 773.0, "r²SCAN+rVV10": 773.0, "optB88-vdW": 798.0}], "agreement": {"all methods": {"on_each_member's_sign": {"agree": 4, "disagree": 0}, "on_each_pair's_order": {"agree": 0, "disagree": 1, "too_close_to_tell": 5}}, "r²SCAN+rVV10 against rev-vdW-DF2": {"on_each_member's_sign": {"agree": 4, "disagree": 0}, "on_each_pair's_order": {"agree": 0, "disagree": 1, "too_close_to_tell": 5}, "mean_difference": -62.5, "mean_absolute_difference_as_percent_of_the_mean_size": 7.7, "mean_absolute_difference_in_changes_between_members_as_percent_of_their_mean_size": null}, "optB88-vdW against rev-vdW-DF2": {"on_each_member's_sign": {"agree": 4, "disagree": 0}, "on_each_pair's_order": {"agree": 2, "disagree": 1, "too_close_to_tell": 3}, "mean_difference": -18.8, "mean_absolute_difference_as_percent_of_the_mean_size": 10.0, "mean_absolute_difference_in_changes_between_members_as_percent_of_their_mean_size": null}}}, {"quantity": "the lowest temperature at which one dose of the precursor by itself leaves a C atom a nm² in broken ligands, in K", "methods_and_checks": ["Our own mean-field simulations of thermal ALD on one face of the film, every 25 °C from 50 to 650 °C, with rate constants from plane-wave DFT: rev-vdW-DF2's structures and vibrations, and each functional's single points. Doses are 10 Pa of the precursor for 2 s and 100 Pa of each co-reactant for 10 s. optB88-vdW is close kin to rev-vdW-DF2, and RPBE has no dispersion, which can give a molecule a false barrier to landing. The model has only the film's own surface and buries free carbon only where a quantity says so, so it can miss the decomposition that ends a real window. It assumes that by-products never return, so that an uphill cycle can run, that a dose of Si or B limits itself, and that just one layer of a compound film can react in a cycle, and mixes freely. It also assumes that H and a co-reactant's own species don't crowd the precursor's, though in DFT's layers they do. Many windows rest on that, so a note gives rev-vdW-DF2's value with shared crowding where it differs. Each cycle has its own list of steps, whose choice can change a carbon-bearing precursor's growth hundreds of times, and decide whether there is any. A full layer can jam, since a step's products need their whole size in it, which can give a false lack of growth. Growth can be very sensitive to those sizes: making one residue 7% smaller cut one cycle's a hundredfold, and giving fragments that differ only in H their own sizes, in place of one, moved some onsets by over 200 K, in several functionals alike. Growth counts as the film's where it's near its composition, the precursor doesn't go on depositing with its residues, and no one foreign solid stays favoured, with over one atom a nm² of its foreign elements on the face, through all the doses (in unlimited growth, the precursor's) of the last cycle, or of most of the last ones where they swing. One usually is after some dose, so a real film may be impure. Growth doesn't count as self-limited where a longer dose of the precursor, or of a co-reactant with Al or Zn, was found to raise the deposit steeply, to several layers. All four functionals put every checked deposition from a halide, a carbonyl or RuO4 too far uphill, by about half of its enthalpy's mean size, so a lack of growth, or etching, may be false even where they agree. This model missed our pass mark against published processes (70% of each outcome right, and temperatures within 50 K, better than guessing their median and 75% in order). So did an earlier version, whose cases guided its changes. It ran at its own doses, on flat faces, and is fitted to no case, but wasn't built blind to any. Growth counted, self-limited or not, at any temperature that the paper tried, unless one foreign solid stayed favoured. The figures are rev-vdW-DF2's. Its new cases are too few for a pass. Of 6 processes that grew the metal, it grew it in 3, but all of those are just old cases with one more dose. In 6 that grew an oxide or a nitride, it grew no metal, but nothing else either. For 7 precursors, its temperatures of decomposition were a mean 219 K from the published ones (42% of the absolute temperature; +162 K with its sign), or 120 K (23%; +40 K) if their carbon can become graphite, against 85 K for guessing their median. Many of the published ones are only upper bounds, and one is disputed. On the old cases, which are no test of the changes, it grew the metal in 19 of the 24 that did (RPBE in 4, and rev-vdW-DF2 in 2 if every adsorbate crowds every other), and wrongly in 3 of the 11 that didn't. It was off by 78 K (16%; +58 K) in 18 lowest reported temperatures of growth, against 47 K for guessing, and by 267 K (50%; +255 K) in 8 of decomposition, or 126 K (24%; +37 K) with graphite, against 86 K. Temperatures outside 50 to 650 °C count as those ends, and without graphite 9 of the 15 precursors didn't decompose below 650 °C. Most of the processes that grew the metal burn the ligands of Ru, Rh or Ir, and none confirms the model's growth from a chloride, or of a silicide or an aluminide. The model also missed our pass mark on published processes for Co, Cu, Ni, Pt, W and four nitrides, with no silicide or aluminide among them. They were listed beforehand, but the model was then changed after runs on closely related cycles, and a few weren't calculated. In rev-vdW-DF2 it grew the metal in 13 of 15 that did (7 if every adsorbate crowds every other, and 4 in RPBE), though two of those were only a Cu precursor's own decomposition. The count stayed at 13 until more of nitrogen's steps were added, which made it 14, but that came after these results had been seen, so the gain is no test. It grew the metal in just 2 of 12 more that had been set aside as poorer tests. It grew a conducting nitride in 2 of 10 that did, and only from 450 °C. Of 28 that gave an oxide, another nitride or nothing, it wrongly grew the conductor in 11 (4 with that crowding), and nothing in 14. With O₂ or O₃ as the only co-reactant, all 12 processes of Co, Cu, Ni and W really gave oxides, but it gave the metal in 7. It was off by a mean 122 K (23% of the absolute temperature; +89 K with its sign) in 11 lowest reported temperatures of growth, most of all on the nitrides, against 79 K for guessing their median. In 11 temperatures of decomposition, many only bounds and none on Cu or Ni, it was off by 264 K (51%; +264 K), or 135 K (26%; +84 K) with graphite, against 66 K. Those figures count as 650 °C the 2 that didn't grow below that, and the 7 that didn't decompose (1 with graphite)."], "members": [{"member": "Zr(CH3)2Cp2", "note": "None up to 923 K in RPBE. Perhaps lower in rev-vdW-DF2, r²SCAN+rVV10 and optB88-vdW. The precursor's carbon has no sink in the model's main runs, so any that stays shuts the face, and limits the growth by assumption. A lack of deposition by the precursor alone, or a window's upper end, is therefore no sign that it's stable. In the other limit, if its carbon can also become graphite with no barrier, which may be too easy, the precursor alone first goes on depositing at 500 °C in rev-vdW-DF2. Only bare C atoms and chains become graphite, so any other fragments can jam the face, and delay that by over 100 K.", "rev-vdW-DF2": 323.0, "r²SCAN+rVV10": 323.0, "optB88-vdW": 323.0}, {"member": "Zr(CH3O)(MeCp)2(CH3)", "note": "None up to 923 K in RPBE. Perhaps lower in rev-vdW-DF2, r²SCAN+rVV10 and optB88-vdW. With shared crowding, 398 K. The precursor's carbon has no sink in the model's main runs, so any that stays shuts the face, and limits the growth by assumption. A lack of deposition by the precursor alone, or a window's upper end, is therefore no sign that it's stable. In the other limit, if its carbon can also become graphite with no barrier, which may be too easy, the precursor alone first goes on depositing at 500 °C in rev-vdW-DF2. Only bare C atoms and chains become graphite, so any other fragments can jam the face, and delay that by over 100 K.", "rev-vdW-DF2": 323.0, "r²SCAN+rVV10": 323.0, "optB88-vdW": 323.0}, {"member": "Zr(N(CH3)2)3Cp", "note": "None up to 923 K in RPBE. Perhaps lower in rev-vdW-DF2. With shared crowding, 373 K. The precursor's carbon has no sink in the model's main runs, so any that stays shuts the face, and limits the growth by assumption. A lack of deposition by the precursor alone, or a window's upper end, is therefore no sign that it's stable. In the other limit, if its carbon can also become graphite with no barrier, which may be too easy, the precursor alone still stops up to 650 °C in rev-vdW-DF2. Other residues, or fragments that don't reach bare C, can still shut the face, so that is no sign of stability either.", "rev-vdW-DF2": 323.0, "r²SCAN+rVV10": 348.0, "optB88-vdW": 348.0}, {"member": "Zr(N(CH3)2)4", "note": "None up to 923 K in RPBE. Perhaps lower in rev-vdW-DF2, r²SCAN+rVV10 and optB88-vdW. Any metal from the precursor by itself grows at this compound face's rates, though it would soon cover the face, so such growth may be false. The precursor's carbon has no sink in the model's main runs, so any that stays shuts the face, and limits the growth by assumption. A lack of deposition by the precursor alone, or a window's upper end, is therefore no sign that it's stable. In the other limit, if its carbon can also become graphite with no barrier, which may be too easy, the precursor alone first goes on depositing at 225 °C in rev-vdW-DF2. Only bare C atoms and chains become graphite, so any other fragments can jam the face, and delay that by over 100 K. Near or below the simulated amounts of N*, DFT's layers rebuild the face or react, so their saturation is unsure, and a real face may go on reacting.", "rev-vdW-DF2": 323.0, "r²SCAN+rVV10": 323.0, "optB88-vdW": 323.0}, {"member": "ZrCp2Cl2", "note": "None up to 923 K in RPBE. Perhaps lower in rev-vdW-DF2, r²SCAN+rVV10 and optB88-vdW. The precursor's carbon has no sink in the model's main runs, so any that stays shuts the face, and limits the growth by assumption. A lack of deposition by the precursor alone, or a window's upper end, is therefore no sign that it's stable. In the other limit, if its carbon can also become graphite with no barrier, which may be too easy, the precursor alone first goes on depositing at 400 °C in rev-vdW-DF2. Only bare C atoms and chains become graphite, so any other fragments can jam the face, and delay that by over 100 K.", "rev-vdW-DF2": 323.0, "r²SCAN+rVV10": 323.0, "optB88-vdW": 323.0}, {"member": "ZrCpCl3", "note": "None up to 923 K in RPBE. With shared crowding, 648 K. The precursor's carbon has no sink in the model's main runs, so any that stays shuts the face, and limits the growth by assumption. A lack of deposition by the precursor alone, or a window's upper end, is therefore no sign that it's stable. In the other limit, if its carbon can also become graphite with no barrier, which may be too easy, the precursor alone first goes on depositing at 450 °C in rev-vdW-DF2. Only bare C atoms and chains become graphite, so any other fragments can jam the face, and delay that by over 100 K.", "rev-vdW-DF2": 623.0, "r²SCAN+rVV10": 673.0, "optB88-vdW": 623.0}], "agreement": {"all methods": {"on_each_member's_sign": {"agree": 6, "disagree": 0}, "on_each_pair's_order": {"agree": 5, "disagree": 0, "too_close_to_tell": 10}}, "r²SCAN+rVV10 against rev-vdW-DF2": {"on_each_member's_sign": {"agree": 6, "disagree": 0}, "on_each_pair's_order": {"agree": 5, "disagree": 0, "too_close_to_tell": 10}, "mean_difference": 12.5, "mean_absolute_difference_as_percent_of_the_mean_size": 3.4, "mean_absolute_difference_in_changes_between_members_as_percent_of_their_mean_size": 21.7}, "optB88-vdW against rev-vdW-DF2": {"on_each_member's_sign": {"agree": 6, "disagree": 0}, "on_each_pair's_order": {"agree": 5, "disagree": 0, "too_close_to_tell": 10}, "mean_difference": 4.17, "mean_absolute_difference_as_percent_of_the_mean_size": 1.1, "mean_absolute_difference_in_changes_between_members_as_percent_of_their_mean_size": 8.3}}}, {"quantity": "the lowest temperature at which the precursor by itself goes on depositing if its carbon can also become graphite with no barrier, in K", "methods_and_checks": ["Our own mean-field simulations of thermal ALD on one face of the film, every 25 °C from 50 to 650 °C, with rate constants from plane-wave DFT: rev-vdW-DF2's structures and vibrations, and each functional's single points. Doses are 10 Pa of the precursor for 2 s and 100 Pa of each co-reactant for 10 s. optB88-vdW is close kin to rev-vdW-DF2, and RPBE has no dispersion, which can give a molecule a false barrier to landing. The model has only the film's own surface and buries free carbon only where a quantity says so, so it can miss the decomposition that ends a real window. It assumes that by-products never return, so that an uphill cycle can run, that a dose of Si or B limits itself, and that just one layer of a compound film can react in a cycle, and mixes freely. It also assumes that H and a co-reactant's own species don't crowd the precursor's, though in DFT's layers they do. Many windows rest on that, so a note gives rev-vdW-DF2's value with shared crowding where it differs. Each cycle has its own list of steps, whose choice can change a carbon-bearing precursor's growth hundreds of times, and decide whether there is any. A full layer can jam, since a step's products need their whole size in it, which can give a false lack of growth. Growth can be very sensitive to those sizes: making one residue 7% smaller cut one cycle's a hundredfold, and giving fragments that differ only in H their own sizes, in place of one, moved some onsets by over 200 K, in several functionals alike. Growth counts as the film's where it's near its composition, the precursor doesn't go on depositing with its residues, and no one foreign solid stays favoured, with over one atom a nm² of its foreign elements on the face, through all the doses (in unlimited growth, the precursor's) of the last cycle, or of most of the last ones where they swing. One usually is after some dose, so a real film may be impure. Growth doesn't count as self-limited where a longer dose of the precursor, or of a co-reactant with Al or Zn, was found to raise the deposit steeply, to several layers. All four functionals put every checked deposition from a halide, a carbonyl or RuO4 too far uphill, by about half of its enthalpy's mean size, so a lack of growth, or etching, may be false even where they agree. This model missed our pass mark against published processes (70% of each outcome right, and temperatures within 50 K, better than guessing their median and 75% in order). So did an earlier version, whose cases guided its changes. It ran at its own doses, on flat faces, and is fitted to no case, but wasn't built blind to any. Growth counted, self-limited or not, at any temperature that the paper tried, unless one foreign solid stayed favoured. The figures are rev-vdW-DF2's. Its new cases are too few for a pass. Of 6 processes that grew the metal, it grew it in 3, but all of those are just old cases with one more dose. In 6 that grew an oxide or a nitride, it grew no metal, but nothing else either. For 7 precursors, its temperatures of decomposition were a mean 219 K from the published ones (42% of the absolute temperature; +162 K with its sign), or 120 K (23%; +40 K) if their carbon can become graphite, against 85 K for guessing their median. Many of the published ones are only upper bounds, and one is disputed. On the old cases, which are no test of the changes, it grew the metal in 19 of the 24 that did (RPBE in 4, and rev-vdW-DF2 in 2 if every adsorbate crowds every other), and wrongly in 3 of the 11 that didn't. It was off by 78 K (16%; +58 K) in 18 lowest reported temperatures of growth, against 47 K for guessing, and by 267 K (50%; +255 K) in 8 of decomposition, or 126 K (24%; +37 K) with graphite, against 86 K. Temperatures outside 50 to 650 °C count as those ends, and without graphite 9 of the 15 precursors didn't decompose below 650 °C. Most of the processes that grew the metal burn the ligands of Ru, Rh or Ir, and none confirms the model's growth from a chloride, or of a silicide or an aluminide. The model also missed our pass mark on published processes for Co, Cu, Ni, Pt, W and four nitrides, with no silicide or aluminide among them. They were listed beforehand, but the model was then changed after runs on closely related cycles, and a few weren't calculated. In rev-vdW-DF2 it grew the metal in 13 of 15 that did (7 if every adsorbate crowds every other, and 4 in RPBE), though two of those were only a Cu precursor's own decomposition. The count stayed at 13 until more of nitrogen's steps were added, which made it 14, but that came after these results had been seen, so the gain is no test. It grew the metal in just 2 of 12 more that had been set aside as poorer tests. It grew a conducting nitride in 2 of 10 that did, and only from 450 °C. Of 28 that gave an oxide, another nitride or nothing, it wrongly grew the conductor in 11 (4 with that crowding), and nothing in 14. With O₂ or O₃ as the only co-reactant, all 12 processes of Co, Cu, Ni and W really gave oxides, but it gave the metal in 7. It was off by a mean 122 K (23% of the absolute temperature; +89 K with its sign) in 11 lowest reported temperatures of growth, most of all on the nitrides, against 79 K for guessing their median. In 11 temperatures of decomposition, many only bounds and none on Cu or Ni, it was off by 264 K (51%; +264 K), or 135 K (26%; +84 K) with graphite, against 66 K. Those figures count as 650 °C the 2 that didn't grow below that, and the 7 that didn't decompose (1 with graphite)."], "members": [{"member": "Zr(CH3)2Cp2", "note": "No temperature can be given in RPBE. The precursor's carbon has no sink in the model's main runs, so any that stays shuts the face, and limits the growth by assumption. A lack of deposition by the precursor alone, or a window's upper end, is therefore no sign that it's stable. In the other limit, if its carbon can also become graphite with no barrier, which may be too easy, the precursor alone first goes on depositing at 500 °C in rev-vdW-DF2. Only bare C atoms and chains become graphite, so any other fragments can jam the face, and delay that by over 100 K.", "rev-vdW-DF2": 773.0, "r²SCAN+rVV10": 798.0, "optB88-vdW": 748.0}, {"member": "Zr(CH3O)(MeCp)2(CH3)", "note": "No temperature can be given in RPBE. With shared crowding, 798 K. The precursor's carbon has no sink in the model's main runs, so any that stays shuts the face, and limits the growth by assumption. A lack of deposition by the precursor alone, or a window's upper end, is therefore no sign that it's stable. In the other limit, if its carbon can also become graphite with no barrier, which may be too easy, the precursor alone first goes on depositing at 500 °C in rev-vdW-DF2. Only bare C atoms and chains become graphite, so any other fragments can jam the face, and delay that by over 100 K.", "rev-vdW-DF2": 773.0, "r²SCAN+rVV10": 848.0, "optB88-vdW": 798.0}, {"member": "Zr(N(CH3)2)3Cp", "note": "No temperature can be given in rev-vdW-DF2 and RPBE. The precursor's carbon has no sink in the model's main runs, so any that stays shuts the face, and limits the growth by assumption. A lack of deposition by the precursor alone, or a window's upper end, is therefore no sign that it's stable. In the other limit, if its carbon can also become graphite with no barrier, which may be too easy, the precursor alone still stops up to 650 °C in rev-vdW-DF2. Other residues, or fragments that don't reach bare C, can still shut the face, so that is no sign of stability either.", "r²SCAN+rVV10": 823.0, "optB88-vdW": 748.0}, {"member": "Zr(N(CH3)2)4", "note": "No temperature can be given in RPBE. With shared crowding, 748 K. Any metal from the precursor by itself grows at this compound face's rates, though it would soon cover the face, so such growth may be false. The precursor's carbon has no sink in the model's main runs, so any that stays shuts the face, and limits the growth by assumption. A lack of deposition by the precursor alone, or a window's upper end, is therefore no sign that it's stable. In the other limit, if its carbon can also become graphite with no barrier, which may be too easy, the precursor alone first goes on depositing at 225 °C in rev-vdW-DF2. Only bare C atoms and chains become graphite, so any other fragments can jam the face, and delay that by over 100 K. Near or below the simulated amounts of N*, DFT's layers rebuild the face or react, so their saturation is unsure, and a real face may go on reacting.", "rev-vdW-DF2": 498.0, "r²SCAN+rVV10": 548.0, "optB88-vdW": 498.0}, {"member": "ZrCp2Cl2", "note": "No temperature can be given in RPBE. The precursor's carbon has no sink in the model's main runs, so any that stays shuts the face, and limits the growth by assumption. A lack of deposition by the precursor alone, or a window's upper end, is therefore no sign that it's stable. In the other limit, if its carbon can also become graphite with no barrier, which may be too easy, the precursor alone first goes on depositing at 400 °C in rev-vdW-DF2. Only bare C atoms and chains become graphite, so any other fragments can jam the face, and delay that by over 100 K.", "rev-vdW-DF2": 673.0, "r²SCAN+rVV10": 723.0, "optB88-vdW": 673.0}, {"member": "ZrCpCl3", "note": "No temperature can be given in RPBE. With shared crowding, 748 K. The precursor's carbon has no sink in the model's main runs, so any that stays shuts the face, and limits the growth by assumption. A lack of deposition by the precursor alone, or a window's upper end, is therefore no sign that it's stable. In the other limit, if its carbon can also become graphite with no barrier, which may be too easy, the precursor alone first goes on depositing at 450 °C in rev-vdW-DF2. Only bare C atoms and chains become graphite, so any other fragments can jam the face, and delay that by over 100 K.", "rev-vdW-DF2": 723.0, "r²SCAN+rVV10": 773.0, "optB88-vdW": 698.0}], "agreement": {"all methods": {"on_each_member's_sign": {"agree": 6, "disagree": 0}, "on_each_pair's_order": {"agree": 10, "disagree": 0, "too_close_to_tell": 5}}, "optB88-vdW against r²SCAN+rVV10": {"on_each_member's_sign": {"agree": 6, "disagree": 0}, "on_each_pair's_order": {"agree": 11, "disagree": 0, "too_close_to_tell": 4}, "mean_difference": -58.3, "mean_absolute_difference_as_percent_of_the_mean_size": 7.8, "mean_absolute_difference_in_changes_between_members_as_percent_of_their_mean_size": 11.0}, "rev-vdW-DF2 against r²SCAN+rVV10": {"on_each_member's_sign": {"agree": 5, "disagree": 0}, "on_each_pair's_order": {"agree": 8, "disagree": 0, "too_close_to_tell": 2}, "mean_absolute_difference_as_percent_of_the_mean_size": 6.8, "mean_absolute_difference_in_changes_between_members_as_percent_of_their_mean_size": 14.8}}}, {"quantity": "the width of the film's window of self-limited growth up to 400 °C, in K (25 for each temperature in it)", "methods_and_checks": ["Our own mean-field simulations of thermal ALD on one face of the film, every 25 °C from 50 to 650 °C, with rate constants from plane-wave DFT: rev-vdW-DF2's structures and vibrations, and each functional's single points. Doses are 10 Pa of the precursor for 2 s and 100 Pa of each co-reactant for 10 s. optB88-vdW is close kin to rev-vdW-DF2, and RPBE has no dispersion, which can give a molecule a false barrier to landing. The model has only the film's own surface and buries free carbon only where a quantity says so, so it can miss the decomposition that ends a real window. It assumes that by-products never return, so that an uphill cycle can run, that a dose of Si or B limits itself, and that just one layer of a compound film can react in a cycle, and mixes freely. It also assumes that H and a co-reactant's own species don't crowd the precursor's, though in DFT's layers they do. Many windows rest on that, so a note gives rev-vdW-DF2's value with shared crowding where it differs. Each cycle has its own list of steps, whose choice can change a carbon-bearing precursor's growth hundreds of times, and decide whether there is any. A full layer can jam, since a step's products need their whole size in it, which can give a false lack of growth. Growth can be very sensitive to those sizes: making one residue 7% smaller cut one cycle's a hundredfold, and giving fragments that differ only in H their own sizes, in place of one, moved some onsets by over 200 K, in several functionals alike. Growth counts as the film's where it's near its composition, the precursor doesn't go on depositing with its residues, and no one foreign solid stays favoured, with over one atom a nm² of its foreign elements on the face, through all the doses (in unlimited growth, the precursor's) of the last cycle, or of most of the last ones where they swing. One usually is after some dose, so a real film may be impure. Growth doesn't count as self-limited where a longer dose of the precursor, or of a co-reactant with Al or Zn, was found to raise the deposit steeply, to several layers. All four functionals put every checked deposition from a halide, a carbonyl or RuO4 too far uphill, by about half of its enthalpy's mean size, so a lack of growth, or etching, may be false even where they agree. This model missed our pass mark against published processes (70% of each outcome right, and temperatures within 50 K, better than guessing their median and 75% in order). So did an earlier version, whose cases guided its changes. It ran at its own doses, on flat faces, and is fitted to no case, but wasn't built blind to any. Growth counted, self-limited or not, at any temperature that the paper tried, unless one foreign solid stayed favoured. The figures are rev-vdW-DF2's. Its new cases are too few for a pass. Of 6 processes that grew the metal, it grew it in 3, but all of those are just old cases with one more dose. In 6 that grew an oxide or a nitride, it grew no metal, but nothing else either. For 7 precursors, its temperatures of decomposition were a mean 219 K from the published ones (42% of the absolute temperature; +162 K with its sign), or 120 K (23%; +40 K) if their carbon can become graphite, against 85 K for guessing their median. Many of the published ones are only upper bounds, and one is disputed. On the old cases, which are no test of the changes, it grew the metal in 19 of the 24 that did (RPBE in 4, and rev-vdW-DF2 in 2 if every adsorbate crowds every other), and wrongly in 3 of the 11 that didn't. It was off by 78 K (16%; +58 K) in 18 lowest reported temperatures of growth, against 47 K for guessing, and by 267 K (50%; +255 K) in 8 of decomposition, or 126 K (24%; +37 K) with graphite, against 86 K. Temperatures outside 50 to 650 °C count as those ends, and without graphite 9 of the 15 precursors didn't decompose below 650 °C. Most of the processes that grew the metal burn the ligands of Ru, Rh or Ir, and none confirms the model's growth from a chloride, or of a silicide or an aluminide. The model also missed our pass mark on published processes for Co, Cu, Ni, Pt, W and four nitrides, with no silicide or aluminide among them. They were listed beforehand, but the model was then changed after runs on closely related cycles, and a few weren't calculated. In rev-vdW-DF2 it grew the metal in 13 of 15 that did (7 if every adsorbate crowds every other, and 4 in RPBE), though two of those were only a Cu precursor's own decomposition. The count stayed at 13 until more of nitrogen's steps were added, which made it 14, but that came after these results had been seen, so the gain is no test. It grew the metal in just 2 of 12 more that had been set aside as poorer tests. It grew a conducting nitride in 2 of 10 that did, and only from 450 °C. Of 28 that gave an oxide, another nitride or nothing, it wrongly grew the conductor in 11 (4 with that crowding), and nothing in 14. With O₂ or O₃ as the only co-reactant, all 12 processes of Co, Cu, Ni and W really gave oxides, but it gave the metal in 7. It was off by a mean 122 K (23% of the absolute temperature; +89 K with its sign) in 11 lowest reported temperatures of growth, most of all on the nitrides, against 79 K for guessing their median. In 11 temperatures of decomposition, many only bounds and none on Cu or Ni, it was off by 264 K (51%; +264 K), or 135 K (26%; +84 K) with graphite, against 66 K. Those figures count as 650 °C the 2 that didn't grow below that, and the 7 that didn't decompose (1 with graphite)."], "members": [{"member": "Zr(CH3)2Cp2", "note": "The precursor's carbon has no sink in the model's main runs, so any that stays shuts the face, and limits the growth by assumption. A lack of deposition by the precursor alone, or a window's upper end, is therefore no sign that it's stable. In the other limit, if its carbon can also become graphite with no barrier, which may be too easy, the precursor alone first goes on depositing at 500 °C in rev-vdW-DF2. Only bare C atoms and chains become graphite, so any other fragments can jam the face, and delay that by over 100 K. ", "rev-vdW-DF2": 0.0, "r²SCAN+rVV10": 0.0, "optB88-vdW": 0.0, "RPBE": 0.0}, {"member": "Zr(CH3O)(MeCp)2(CH3)", "note": "The precursor's carbon has no sink in the model's main runs, so any that stays shuts the face, and limits the growth by assumption. A lack of deposition by the precursor alone, or a window's upper end, is therefore no sign that it's stable. In the other limit, if its carbon can also become graphite with no barrier, which may be too easy, the precursor alone first goes on depositing at 500 °C in rev-vdW-DF2. Only bare C atoms and chains become graphite, so any other fragments can jam the face, and delay that by over 100 K. ", "rev-vdW-DF2": 0.0, "r²SCAN+rVV10": 0.0, "optB88-vdW": 0.0, "RPBE": 0.0}, {"member": "Zr(N(CH3)2)3Cp", "note": "The precursor's carbon has no sink in the model's main runs, so any that stays shuts the face, and limits the growth by assumption. A lack of deposition by the precursor alone, or a window's upper end, is therefore no sign that it's stable. In the other limit, if its carbon can also become graphite with no barrier, which may be too easy, the precursor alone still stops up to 650 °C in rev-vdW-DF2. Other residues, or fragments that don't reach bare C, can still shut the face, so that is no sign of stability either. ", "rev-vdW-DF2": 0.0, "r²SCAN+rVV10": 0.0, "optB88-vdW": 0.0, "RPBE": 0.0}, {"member": "Zr(N(CH3)2)4", "note": "Any metal from the precursor by itself grows at this compound face's rates, though it would soon cover the face, so such growth may be false. The precursor's carbon has no sink in the model's main runs, so any that stays shuts the face, and limits the growth by assumption. A lack of deposition by the precursor alone, or a window's upper end, is therefore no sign that it's stable. In the other limit, if its carbon can also become graphite with no barrier, which may be too easy, the precursor alone first goes on depositing at 225 °C in rev-vdW-DF2. Only bare C atoms and chains become graphite, so any other fragments can jam the face, and delay that by over 100 K. Growth counts as self-limited at 300 to 375 °C in rev-vdW-DF2; 375 to 550 °C in r²SCAN+rVV10, though it's unlimited at a lower temperature. Only thresholds tell the two apart, so it may still rise in step with the dose. At 175 to 250 °C in rev-vdW-DF2; 200 to 300 °C in r²SCAN+rVV10; 200 to 250 °C in optB88-vdW the cycles don't settle, but swing, and their mean is given. Such swings need the model's uniform layer, and may not be real. Near or below the simulated amounts of N*, DFT's layers rebuild the face or react, so their saturation is unsure, and a real face may go on reacting.", "rev-vdW-DF2": 0.0, "r²SCAN+rVV10": 0.0, "optB88-vdW": 0.0, "RPBE": 0.0}, {"member": "ZrBr4", "rev-vdW-DF2": 0.0, "r²SCAN+rVV10": 0.0, "optB88-vdW": 0.0, "RPBE": 0.0}, {"member": "ZrCl4", "rev-vdW-DF2": 0.0, "r²SCAN+rVV10": 0.0, "optB88-vdW": 0.0, "RPBE": 0.0}, {"member": "ZrCp2Cl2", "note": "The precursor's carbon has no sink in the model's main runs, so any that stays shuts the face, and limits the growth by assumption. A lack of deposition by the precursor alone, or a window's upper end, is therefore no sign that it's stable. In the other limit, if its carbon can also become graphite with no barrier, which may be too easy, the precursor alone first goes on depositing at 400 °C in rev-vdW-DF2. Only bare C atoms and chains become graphite, so any other fragments can jam the face, and delay that by over 100 K. ", "rev-vdW-DF2": 0.0, "r²SCAN+rVV10": 0.0, "optB88-vdW": 0.0, "RPBE": 0.0}, {"member": "ZrCpCl3", "note": "The precursor's carbon has no sink in the model's main runs, so any that stays shuts the face, and limits the growth by assumption. A lack of deposition by the precursor alone, or a window's upper end, is therefore no sign that it's stable. In the other limit, if its carbon can also become graphite with no barrier, which may be too easy, the precursor alone first goes on depositing at 450 °C in rev-vdW-DF2. Only bare C atoms and chains become graphite, so any other fragments can jam the face, and delay that by over 100 K. ", "rev-vdW-DF2": 0.0, "r²SCAN+rVV10": 0.0, "optB88-vdW": 0.0, "RPBE": 0.0}, {"member": "ZrF4", "note": "In rev-vdW-DF2 ZrF4's dose is over 10,000 times its vapour pressure at 50 to 225 °C, so it would probably just condense there. The model doesn't let it, so any growth there may be false.", "rev-vdW-DF2": 0.0, "RPBE": 0.0}, {"member": "ZrI4", "note": "Near or below the simulated amounts of I*, DFT's layers rebuild the face or react, so their saturation is unsure, and a real face may go on reacting.", "rev-vdW-DF2": 0.0, "r²SCAN+rVV10": 0.0, "optB88-vdW": 0.0, "RPBE": 0.0}]}]}